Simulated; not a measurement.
{"material": "amorphous Si₅₄La₄₆ oxynitride with 39% N", "family": "silicate, aluminate and oxynitride glasses", "design": {"Al": 0, "Mg": 0, "Sr": 0, "La": 46, "Y": 0, "Sc": 0, "Ta": 0, "Ti": 0, "nitrogen": 39}, "nominal_atomic_percent": {"Si": 21.76, "La": 18.54, "O": 36.41, "N": 23.28}, "method": "One small cell of this glass, which a learned potential quenched from the melt. r²SCAN in the DFT code relaxed the atoms without spin, in a cell whose volume the potential had set, and HSE06 was run on the result. A gap lies between a cell's highest filled and lowest empty levels at Γ, so tail and defect states count. The formation energy is from the elements' crystals and O₂ and N₂ molecules, with no correction. The quench is many orders of magnitude faster than any real melt's, and the glass has no hydrogen or pores, so a deposited film may be denser or lighter. This composition may crystallise, unmix or lose nitrogen when it is really melted.", "check_against_measurements": "None of these values has been checked against measurements.", "atoms_in_the_cell": {"La": 15, "N": 19, "O": 30, "Si": 18}, "shows_crystalline_order": false, "formation_energy_ev_per_atom": -2.527, "r2scan_gap_ev": 3.152, "hse06_gap_ev": 4.163, "relaxation": {"converged": true, "steps": 7, "energy_change_ev": -0.196, "largest_force_left_ev_per_angstrom": 0.044}, "structure_from_the_learned_potential": {"cubic_cell_side_angstrom": 10.548, "positions_angstrom": {"La": [[2.675, 3.912, 2.952], [7.117, 10.218, 8.485], [5.173, 1.573, 4.798], [1.061, 3.974, 7.366], [0.179, 8.126, 6.879], [7.869, 2.959, 9.699], [1.858, 10.004, 2.629], [9.462, 4.416, 3.912], [4.79, 1.186, 0.727], [6.69, 7.88, 0.872], [1.274, 2.197, 0.18], [5.416, 5.955, 4.076], [3.909, 7.184, 8.532], [8.388, 0.348, 2.184], [7.453, 6.43, 7.944]], "N": [[9.814, 9.599, 8.753], [4.918, 7.914, 2.582], [0.953, 1.523, 8.057], [1.325, 0.204, 4.934], [8.489, 8.952, 3.948], [5.304, 4.793, 9.132], [8.734, 1.421, 7.663], [3.197, 3.009, 7.926], [3.877, 10.12, 4.258], [0.958, 9.951, 0.375], [2.381, 8.364, 5.814], [8.449, 5.605, 10.354], [6.22, 5.369, 1.37], [6.088, 0.053, 2.796], [7.049, 0.142, 5.887], [4.146, 6.591, 0.243], [3.673, 9.343, 0.643], [3.061, 0.748, 9.571], [0.221, 7.207, 0.051]], "O": [[2.774, 1.636, 1.985], [10.534, 7.923, 2.63], [0.754, 3.056, 4.803], [1.972, 6.08, 6.931], [8.813, 9.061, 0.671], [9.84, 6.345, 8.185], [8.033, 8.323, 6.627], [5.536, 3.529, 6.695], [2.275, 7.434, 1.972], [6.24, 8.109, 9.102], [2.96, 5.893, 4.377], [4.488, 6.598, 6.313], [9.798, 6.581, 4.785], [7.998, 4.129, 7.61], [5.692, 2.102, 8.876], [9.389, 1.176, 4.889], [7.608, 2.7, 5.389], [0.148, 1.442, 2.761], [7.092, 0.766, 0.111], [0.358, 4.446, 9.654], [6.02, 8.48, 4.792], [7.251, 5.255, 5.422], [9.73, 1.552, 10.055], [3.324, 0.449, 6.758], [0.622, 5.323, 2.202], [3.935, 3.855, 0.841], [8.342, 6.397, 2.585], [2.253, 8.719, 8.819], [4.699, 3.594, 3.871], [8.447, 3.764, 1.896]], "Si": [[10.049, 5.859, 9.761], [7.07, 3.925, 6.318], [0.782, 6.85, 1.648], [10.224, 8.969, 10.34], [2.731, 9.995, 5.517], [2.448, 9.77, 10.052], [7.879, 5.198, 1.355], [5.207, 9.322, 3.536], [3.748, 7.789, 1.336], [0.384, 1.46, 4.411], [4.839, 3.382, 8.259], [10.056, 0.781, 8.569], [4.911, 5.063, 0.27], [2.666, 1.359, 8.032], [8.271, 1.282, 6.059], [7.463, 9.121, 5.293], [2.928, 6.764, 5.751], [9.248, 7.532, 3.573]]}}, "structure_relaxed_by_dft": {"cubic_cell_side_angstrom": 10.548, "positions_angstrom": {"La": [[2.747, 3.867, 2.917], [7.212, 10.166, 8.496], [5.173, 1.529, 4.855], [1.068, 3.972, 7.361], [0.248, 8.165, 6.93], [7.866, 2.961, 9.686], [1.862, 10.008, 2.651], [9.519, 4.432, 3.867], [4.808, 1.178, 0.722], [6.644, 7.898, 0.861], [1.291, 2.211, 0.174], [5.416, 5.934, 4.059], [3.882, 7.238, 8.605], [8.392, 0.351, 2.146], [7.389, 6.432, 7.902]], "N": [[9.805, 9.639, 8.755], [4.863, 7.898, 2.596], [0.983, 1.534, 8.061], [1.362, 0.217, 4.958], [8.498, 8.961, 3.961], [5.295, 4.82, 9.119], [8.75, 1.424, 7.66], [3.219, 3.0, 7.907], [3.894, 10.122, 4.269], [0.956, 9.983, 0.376], [2.392, 8.356, 5.815], [8.411, 5.645, 10.347], [6.192, 5.345, 1.377], [6.097, 10.543, 2.765], [7.06, 0.138, 5.897], [4.074, 6.52, 0.288], [3.677, 9.264, 0.564], [3.063, 0.762, 9.581], [0.211, 7.228, 0.036]], "O": [[2.756, 1.622, 1.985], [10.499, 7.929, 2.612], [0.73, 3.05, 4.859], [1.989, 6.093, 6.957], [8.785, 9.076, 0.629], [9.791, 6.407, 8.185], [8.004, 8.33, 6.64], [5.552, 3.536, 6.685], [2.233, 7.463, 2.006], [6.213, 8.097, 9.112], [2.991, 5.855, 4.412], [4.519, 6.618, 6.347], [9.799, 6.559, 4.744], [7.992, 4.124, 7.608], [5.701, 2.144, 8.899], [9.419, 1.113, 4.931], [7.633, 2.689, 5.384], [0.136, 1.448, 2.812], [7.118, 0.829, 0.127], [0.31, 4.481, 9.618], [6.025, 8.463, 4.778], [7.257, 5.235, 5.411], [9.742, 1.559, 10.057], [3.358, 0.42, 6.783], [0.635, 5.323, 2.156], [3.962, 3.776, 0.807], [8.308, 6.4, 2.588], [2.168, 8.786, 8.751], [4.719, 3.548, 3.838], [8.452, 3.797, 1.901]], "Si": [[10.01, 5.895, 9.747], [7.086, 3.91, 6.306], [0.758, 6.865, 1.64], [10.226, 8.994, 10.339], [2.756, 9.983, 5.532], [2.433, 9.776, 10.031], [7.857, 5.22, 1.351], [5.199, 9.299, 3.539], [3.707, 7.754, 1.348], [0.395, 1.455, 4.452], [4.852, 3.408, 8.249], [10.077, 0.815, 8.571], [4.896, 5.03, 0.257], [2.694, 1.358, 8.034], [8.288, 1.275, 6.06], [7.452, 9.115, 5.294], [2.967, 6.758, 5.775], [9.233, 7.536, 3.568]]}}, "run_times": ["a learned potential's quench at 7 K/ps in LAMMPS, 4 melts to a run, 4 runs (397 to 402 atoms): 4,176 to 4,392 s each on 4 vCPUs (AMD EPYC).", "a learned potential's quench of 6 small cells in LAMMPS (82 atoms): 192 s on 4 vCPUs (AMD EPYC).", "r²SCAN relaxation, 6 runs (79 to 82 atoms): 43 to 72 s each on 16 vCPUs (Intel Xeon).", "r²SCAN single point, 6 runs (79 to 82 atoms): 9 to 13 s each on 16 vCPUs (Intel Xeon).", "HSE06 single point, 6 runs (79 to 82 atoms): 23 to 42 s each on 16 vCPUs (Intel Xeon)."]}